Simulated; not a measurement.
{"series": "Adsorption of water and the alcohols, ROH, on α-cristobalite SiO₂(101) with 4.9 F per nm²", "what_changes": "the group R", "about": "These values are gathered from the members' own records, and the series may have further members that aren't given here. A pair of members is compared in the methods that have both. The methods disagree on it if two put it in opposite orders, each by more than any stated margin, and it's otherwise too close to tell if one is within that margin. Signs are counted likewise. A percentage is null where the mean size is within the margin. Agreement between methods doesn't show that they're right.", "quantities": [{"quantity": "adsorption energy, in eV", "methods_and_checks": ["Plane-wave PAW DFT, with one adsorbate in a periodic slab's cell. A learned potential proposed the poses, r²SCAN+rVV10 relaxed the best, and the other functionals took its lowest structure, which they relaxed again on metals and left as it was elsewhere, so another form may be lower in them. Each value is for the lowest structure found in which the adsorbate stays whole, counted from the clean slab and the free adsorbate, and is negative for binding. A member that reacted in every start, or in effect in its lowest structure, is missing. Reactions weren't searched for and no barrier was calculated, so a member with no remark on a lower product may be only metastable too. Members can also differ in their cell, as each one's coverage shows, and unlike surfaces in their slab's thickness and in how fully they're ended."], "members": [{"member": "H2O", "note": "0.6 per nm²; no bond to the surface; its class is unchecked against measurements", "r²SCAN+rVV10": -0.35, "rev-vdW-DF2": -0.26, "RPBE-D3": -0.24, "HSE06-D3": -0.27, "ωB97M-V": -0.33}, {"member": "MeOH", "note": "0.6 per nm²; no bond to the surface; its class is unchecked against measurements", "r²SCAN+rVV10": -0.44, "rev-vdW-DF2": -0.35, "RPBE-D3": -0.32, "HSE06-D3": -0.37, "ωB97M-V": -0.44}, {"member": "EtOH", "note": "0.6 per nm²; hydrogen-bonded; its class is unchecked against measurements", "r²SCAN+rVV10": -0.49, "rev-vdW-DF2": -0.4, "RPBE-D3": -0.37, "HSE06-D3": -0.43, "ωB97M-V": -0.5}, {"member": "iPrOH", "note": "0.6 per nm²; hydrogen-bonded; its class is unchecked against measurements", "r²SCAN+rVV10": -0.54, "rev-vdW-DF2": -0.44, "RPBE-D3": -0.41, "HSE06-D3": -0.48, "ωB97M-V": -0.55}], "agreement": {"margin": 0.05, "all methods": {"on_each_member's_sign": {"agree": 4, "disagree": 0}, "on_each_pair's_order": {"agree": 4, "disagree": 0, "too_close_to_tell": 2}}, "rev-vdW-DF2 against r²SCAN+rVV10": {"on_each_member's_sign": {"agree": 4, "disagree": 0}, "on_each_pair's_order": {"agree": 4, "disagree": 0, "too_close_to_tell": 2}, "mean_difference": 0.0925, "mean_absolute_difference_as_percent_of_the_mean_size": 20.3, "mean_absolute_difference_in_changes_between_members_as_percent_of_their_mean_size": 4.8}, "RPBE-D3 against r²SCAN+rVV10": {"on_each_member's_sign": {"agree": 4, "disagree": 0}, "on_each_pair's_order": {"agree": 4, "disagree": 0, "too_close_to_tell": 2}, "mean_difference": 0.12, "mean_absolute_difference_as_percent_of_the_mean_size": 26.4, "mean_absolute_difference_in_changes_between_members_as_percent_of_their_mean_size": 9.7}, "HSE06-D3 against r²SCAN+rVV10": {"on_each_member's_sign": {"agree": 4, "disagree": 0}, "on_each_pair's_order": {"agree": 4, "disagree": 0, "too_close_to_tell": 2}, "mean_difference": 0.0675, "mean_absolute_difference_as_percent_of_the_mean_size": 14.8, "mean_absolute_difference_in_changes_between_members_as_percent_of_their_mean_size": 11.3}, "ωB97M-V against r²SCAN+rVV10": {"on_each_member's_sign": {"agree": 4, "disagree": 0}, "on_each_pair's_order": {"agree": 4, "disagree": 0, "too_close_to_tell": 2}, "mean_difference": 0.0, "mean_absolute_difference_as_percent_of_the_mean_size": 2.2, "mean_absolute_difference_in_changes_between_members_as_percent_of_their_mean_size": 16.1}}}]}